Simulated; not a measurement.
{"subject": "A substitution in water: the Si–O bond of Si(OH)₃–OH, attacked in water by water, with no further water molecules", "context": "The molecule can be a dissolved product of etching. The etchant is met in rinses and every aqueous bath. Clusters and etchants are crossed systematically, so this needn't be a workable etch, and one step's rate isn't a film's etch rate.", "cluster_smiles": "O[Si:1](O)(O)[OH:2]", "etchant_smiles": "[OH2:3]", "numbered_atoms": "1 is the centre, 2 leaves it, and 3 or an atom like it attacks. Protons on N, O, S and halogens are free to move, so the names are of the starting forms.", "total_charge": 0, "method": {"search": "A learned potential (OrbMol-v2), with a correction for the solvent that we fitted to DFT, searched at random for the complexes, intermediates and saddles, with protons passing directly or by way of the other molecules. It kept only paths on which the named etchant breaks the named bond, though a water may bind the centre too, and which leave the cluster's other bonds whole. So an attack by another of the molecules, on another bond or on a capping group may be faster. Most of that search ran on a quicker network that we taught to copy the potential, which then refined the lowest. All structures are closed shells, so no path by way of radicals, or of the solid's own electrons and holes, was searched.", "structures_and_vibrations": "B3LYP-D4 in PySCF, in a C-PCM continuum of water with SMD's radii (but at least 2 Å for metals), then converged the lowest candidates, followed each saddle downhill to both its ends by relaxations in short steps, and gave the vibrations, by differences of its forces. Its basis is def2-SVP on H to F, and def2-TZVP on heavier atoms without the main groups' f functions, with diffuse functions on N, chalcogens and halogens. Every structure, vibration and energy here is from DFT or beyond. ", "energies": "Final energies are single points by PySCF, in the def2-TZVPD basis with density fitting, in SMD's continuum of water at 25 °C, with SMD18's radii for Br and I and at least 2 Å for each metal. Elements past Kr have def2's scalar-relativistic core potentials, and there is no other relativity, no spin–orbit coupling and no counterpoise correction. The second continuum is C-PCM, with 1.2 times the van der Waals radii (1.32 Å for H, and at least 2.4 Å for metals) and no surface tensions. The values in a vacuum are on the same structures. There most ions with two or more negative charges don't bind their last electrons, which only the basis holds in. CCSD(T) is a composite estimate of its basis limit in a vacuum, with ωB97M-V's solvation energy added: Hartree–Fock in quadruple zeta, MP2's correlation extrapolated from triple and quadruple zeta (both by PySCF), and Psi4's DLPNO-CCSD(T) less its local MP2 in triple zeta, with its normal cut-offs, but for a tight one on pairs and looser ones on triples. The bases are jun-cc-pV(n+d)Z for H, B to F and Al to Cl, cc-pwCVnZ for the d block, and aug-cc-pwCVnZ less its highest diffuse shell for the heavier p block, with core potentials from Cu on. The d block's outer cores and the heavier p block's d shells are correlated, and other cores are frozen. On 14 small reactions of ours, the local approximation was 0.014 eV (0.6% of their mean size) from canonical CCSD(T) on average, and at most 0.04 eV (3%), and bound every complex a little too weakly.", "charges_and_bond_orders": "Charges, Wiberg's bond orders (both in intrinsic atomic orbitals) and frontier levels are ωB97M-V's in SMD. Atoms are numbered by their lines in that point's own structure, and angles are in degrees.", "free_energies": "A free energy adds to each method's energy the zero-point and thermal terms of a rigid rotor and harmonic oscillator, with Grimme's free-rotor entropy for soft modes, at 1 mol/L. Each state is the lowest arrangement that was found for it, with no symmetry number or entropy of conformers, so values are for one bond. Changes of conformer and of hydrogen bonds, the moves of protons away from an intermediate's centre or within the reactants' and products' complexes, and a metal's uptake of water are all taken to be fast.", "barriers_and_rates": "The barrier is the largest rise in free energy along the path, from the separate reactants, their complex, or any intermediate that is reached before that rise's top. B3LYP-D4, with estimated thermal terms, judges which minima off the path are so reached. But where such a minimum seemed deep enough to raise the barrier, and its way in lay within about 30 kJ/mol of that top, ωB97M-V at 25 °C settles it for all methods. Every method's barrier is along the path that is lowest by ωB97M-V, which needn't be its own lowest. Rates are Eyring's, with no tunnelling or recrossing. The continuum is that of pure water at 25 °C at every temperature, which is a rough stand-in for a hot or concentrated bath, and its own entropy is counted in the energy. Bringing molecules together costs a gas's entropy here, so a barrier from the separate reactants probably grows too fast with temperature, by roughly 15 kJ/mol in 100 K, and these rates give no reliable activation energy."}, "known_errors": "These calculations missed their check against measurements, in every method. On 31 measured rates of molecules in water, ωB97M-V's barriers are 13 kJ/mol (17%) off on average, which is over a hundredfold in rate. It orders 49 of 53 clearly different pairs of molecules' rates rightly, but its differences are about as far off as the measured ones are large. Against 19 etch rates of Si, Ge and their compounds, each taken as one site's barrier, it's 27 kJ/mol (30%) off, and orders only 16 of 21 clear pairs rightly, so it doesn't predict selectivities. Its 22 activation energies are 30 kJ/mol (51%) too low on average. No molecule tested an oxidation, fluoride's attack on Si, or any bond of Si or Ge but Si–O, and nothing tested HfO₂, ZrO₂, a low-k film or any III–V compound but AlN. For Si–O bonds, ωB97M-V's barriers are 13 kJ/mol (19%) too high on average for four methylsiloxanes with H₃O⁺ and OH⁻, but 30 (30%) too low against six etch rates of silica. In our own tests, three new searches in place of the one, with an earlier and less thorough way of following them up, moved 102 barriers by 4 kJ/mol (6%) on average, 13 of them by over 10, and by at most 26. Converging and vibrating the structures again in a triple-zeta basis on every atom moved 21 smaller cases' barriers by 1.2 kJ/mol (1.4%) on average, and by at most 4. The forces leave out the grid's response. Adding it, on a finer grid, moved 34 structures' free energies by 0.3 kJ/mol on average (0.4% of a typical barrier), and by at most 3.", "separate_reactants": {"about": "The zero of every level is the cluster alone at 1 mol/L, and the etchant together with its waters at 55.3 mol/L, each in the continuum.", "cluster": {"centre": "Si2", "centre's_charge": 1.97, "centre's_neighbours": [{"atoms": "Si2–O5", "group": "OH, which leaves", "length_ang": 1.635, "bond_order": 0.75, "charge": -0.92, "hydrogen_bonds_accepted": 0}, {"atoms": "Si2–O1", "group": "OH", "length_ang": 1.635, "bond_order": 0.75, "charge": -0.92, "hydrogen_bonds_accepted": 0, "angle_from_the_leaving_atom": 114}, {"atoms": "Si2–O3", "group": "OH", "length_ang": 1.635, "bond_order": 0.75, "charge": -0.92, "hydrogen_bonds_accepted": 0, "angle_from_the_leaving_atom": 101}, {"atoms": "Si2–O4", "group": "OH", "length_ang": 1.635, "bond_order": 0.75, "charge": -0.92, "hydrogen_bonds_accepted": 0, "angle_from_the_leaving_atom": 114}], "highest_filled_eV": -11.397, "lowest_empty_eV": 0.559}, "etchant_with_its_waters": {"molecules": "H₂O", "highest_filled_eV": -11.678}}, "mechanism": "associative: the centre takes a new group, and the bond breaks afterwards", "lowest_path_found": [{"point": "the reactants' complex", "molecules": "SiH₄O₄ + H₂O", "free_energy_at_25_C_kJ_per_mol": {"ωB97M-V": 6.0, "PBE0-D3(BJ)": 3.7, "r²SCAN-D4": 3.1, "LC-ωPBE-D3(BJ)": 7.4, "CCSD(T)": 6.7, "ωB97M-V in C-PCM": 4.5}, "energy_without_thermal_terms_by_ωB97M-V_kJ_per_mol": -18.5, "centre": "Si2", "centre's_charge": 1.95, "centre's_neighbours": [{"atoms": "Si2–O5", "group": "OH, which leaves", "length_ang": 1.64, "bond_order": 0.74, "charge": -0.92, "hydrogen_bonds_accepted": 0}, {"atoms": "Si2–O1", "group": "OH", "length_ang": 1.639, "bond_order": 0.74, "charge": -0.92, "hydrogen_bonds_accepted": 0, "angle_from_the_leaving_atom": 113}, {"atoms": "Si2–O3", "group": "OH", "length_ang": 1.639, "bond_order": 0.74, "charge": -0.92, "hydrogen_bonds_accepted": 0, "angle_from_the_leaving_atom": 113}, {"atoms": "Si2–O4", "group": "OH", "length_ang": 1.624, "bond_order": 0.78, "charge": -0.94, "hydrogen_bonds_accepted": 0, "angle_from_the_leaving_atom": 103}]}, {"point": "saddle 1", "what": "Between the two ends of its descents, Si2–O6 forms.", "unstable_mode_per_cm": "105i", "that_mode_mostly_changes": ["Si2–O6"], "free_energy_at_25_C_kJ_per_mol": {"ωB97M-V": 105.2, "PBE0-D3(BJ)": 108.5, "r²SCAN-D4": 104.3, "LC-ωPBE-D3(BJ)": 109.0, "CCSD(T)": 109.5, "ωB97M-V in C-PCM": 110.9}, "energy_without_thermal_terms_by_ωB97M-V_kJ_per_mol": 63.5, "centre": "Si2", "centre's_charge": 1.9, "centre's_neighbours": [{"atoms": "Si2–O5", "group": "OH, which leaves", "length_ang": 1.705, "bond_order": 0.64, "charge": -0.95, "hydrogen_bonds_accepted": 0}, {"atoms": "Si2–O1", "group": "OH", "length_ang": 1.715, "bond_order": 0.64, "charge": -0.94, "hydrogen_bonds_accepted": 0, "angle_from_the_leaving_atom": 163}, {"atoms": "Si2–O3", "group": "OH", "length_ang": 1.667, "bond_order": 0.71, "charge": -0.93, "hydrogen_bonds_accepted": 0, "angle_from_the_leaving_atom": 93}, {"atoms": "Si2–O4", "group": "OH", "length_ang": 1.68, "bond_order": 0.7, "charge": -0.93, "hydrogen_bonds_accepted": 0, "angle_from_the_leaving_atom": 92}, {"atoms": "Si2–O6", "group": "OH₂", "length_ang": 1.95, "bond_order": 0.36, "charge": -0.67, "hydrogen_bonds_accepted": 0, "angle_from_the_leaving_atom": 82}]}, {"point": "intermediate 1", "what": "an adduct", "molecules": "SiH₆O₅", "free_energy_at_25_C_kJ_per_mol": {"ωB97M-V": 100.8, "PBE0-D3(BJ)": 103.9, "r²SCAN-D4": 99.8, "LC-ωPBE-D3(BJ)": 104.0, "CCSD(T)": 104.8, "ωB97M-V in C-PCM": 106.4}, "energy_without_thermal_terms_by_ωB97M-V_kJ_per_mol": 60.1, "centre": "Si2", "centre's_charge": 1.9, "centre's_neighbours": [{"atoms": "Si2–O5", "group": "OH, which leaves", "length_ang": 1.72, "bond_order": 0.62, "charge": -0.96, "hydrogen_bonds_accepted": 0}, {"atoms": "Si2–O1", "group": "OH", "length_ang": 1.673, "bond_order": 0.71, "charge": -0.93, "hydrogen_bonds_accepted": 0, "angle_from_the_leaving_atom": 92}, {"atoms": "Si2–O3", "group": "OH", "length_ang": 1.719, "bond_order": 0.62, "charge": -0.96, "hydrogen_bonds_accepted": 0, "angle_from_the_leaving_atom": 169}, {"atoms": "Si2–O4", "group": "OH", "length_ang": 1.673, "bond_order": 0.71, "charge": -0.92, "hydrogen_bonds_accepted": 0, "angle_from_the_leaving_atom": 93}, {"atoms": "Si2–O6", "group": "OH₂", "length_ang": 1.885, "bond_order": 0.39, "charge": -0.67, "hydrogen_bonds_accepted": 0, "angle_from_the_leaving_atom": 85}]}, {"point": "saddle 2", "what": "Between the two ends of its descents, Si2–O5 breaks and H11 moves from O6 to O5.", "unstable_mode_per_cm": "1253i", "that_mode_mostly_changes": ["O5–H11", "O6–H11"], "free_energy_at_25_C_kJ_per_mol": {"ωB97M-V": 139.6, "PBE0-D3(BJ)": 135.9, "r²SCAN-D4": 130.5, "LC-ωPBE-D3(BJ)": 138.9, "CCSD(T)": 148.4, "ωB97M-V in C-PCM": 138.2}, "energy_without_thermal_terms_by_ωB97M-V_kJ_per_mol": 107.5, "centre": "Si2", "centre's_charge": 1.91, "centre's_neighbours": [{"atoms": "Si2–O5", "group": "OH, which leaves", "length_ang": 1.905, "bond_order": 0.42, "charge": -0.86, "hydrogen_bonds_accepted": 0}, {"atoms": "Si2–O1", "group": "OH", "length_ang": 1.654, "bond_order": 0.73, "charge": -0.92, "hydrogen_bonds_accepted": 0, "angle_from_the_leaving_atom": 91}, {"atoms": "Si2–O3", "group": "OH", "length_ang": 1.69, "bond_order": 0.66, "charge": -0.94, "hydrogen_bonds_accepted": 0, "angle_from_the_leaving_atom": 167}, {"atoms": "Si2–O4", "group": "OH", "length_ang": 1.659, "bond_order": 0.73, "charge": -0.92, "hydrogen_bonds_accepted": 0, "angle_from_the_leaving_atom": 88}, {"atoms": "Si2–O6", "group": "OH₂", "length_ang": 1.8, "bond_order": 0.48, "charge": -0.77, "hydrogen_bonds_accepted": 0, "angle_from_the_leaving_atom": 73}], "other_changing_bonds": [{"atoms": "O5–H11", "length_ang": 1.303, "bond_order": 0.34}, {"atoms": "O6–H11", "length_ang": 1.151, "bond_order": 0.47}]}, {"point": "the products' complex", "molecules": "SiH₄O₄ + H₂O", "free_energy_at_25_C_kJ_per_mol": {"ωB97M-V": 7.3, "PBE0-D3(BJ)": 5.0, "r²SCAN-D4": 4.4, "LC-ωPBE-D3(BJ)": 8.6, "CCSD(T)": 8.0, "ωB97M-V in C-PCM": 6.0}, "energy_without_thermal_terms_by_ωB97M-V_kJ_per_mol": -18.5, "centre": "Si2", "centre's_charge": 1.95, "centre's_neighbours": [{"atoms": "Si2–O5", "group": "OH₂, which leaves", "length_ang": 3.728, "bond_order": 0, "charge": -0.76, "hydrogen_bonds_accepted": 1}, {"atoms": "Si2–O1", "group": "OH", "length_ang": 1.639, "bond_order": 0.74, "charge": -0.92, "hydrogen_bonds_accepted": 0}, {"atoms": "Si2–O3", "group": "OH", "length_ang": 1.624, "bond_order": 0.78, "charge": -0.94, "hydrogen_bonds_accepted": 0}, {"atoms": "Si2–O4", "group": "OH", "length_ang": 1.64, "bond_order": 0.74, "charge": -0.92, "hydrogen_bonds_accepted": 0}, {"atoms": "Si2–O6", "group": "OH", "length_ang": 1.64, "bond_order": 0.74, "charge": -0.92, "hydrogen_bonds_accepted": 0}], "imaginary_modes_counted_as_real_per_cm": ["37i"]}], "barrier": {"at_25_C_kJ_per_mol": {"ωB97M-V": 139.6, "PBE0-D3(BJ)": 135.9, "r²SCAN-D4": 130.5, "LC-ωPBE-D3(BJ)": 138.9, "CCSD(T)": 148.4, "ωB97M-V in C-PCM": 138.2}, "range_over_the_methods_kJ_per_mol": 17.9, "that_range_as_percent_of_ωB97M-V's_barrier": 13, "by_ωB97M-V_it_runs": "from the separate reactants to saddle 2", "its_parts_by_ωB97M-V_kJ_per_mol": {"energy_in_a_vacuum": 83.6, "the_continuum": 23.9, "zero_point_energy": 4.4, "thermal_enthalpy": -5.2, "minus_T_times_entropy": 32.9}, "the_same_rise_by_the_structures'_B3LYP-D4_kJ_per_mol": 151.2}, "rates": [{"celsius": 25, "barrier_by_ωB97M-V_kJ_per_mol": 139.6, "log10_of_the_rate_per_second_in_pure_water": {"ωB97M-V": -11.7, "PBE0-D3(BJ)": -11.0, "r²SCAN-D4": -10.1, "LC-ωPBE-D3(BJ)": -11.5, "CCSD(T)": -13.2, "ωB97M-V in C-PCM": -11.4}}, {"celsius": 80, "barrier_by_ωB97M-V_kJ_per_mol": 145.7, "log10_of_the_rate_per_second_in_pure_water": {"ωB97M-V": -8.7, "PBE0-D3(BJ)": -8.1, "r²SCAN-D4": -7.3, "LC-ωPBE-D3(BJ)": -8.6, "CCSD(T)": -10.0, "ωB97M-V in C-PCM": -8.5}}, {"celsius": 160, "barrier_by_ωB97M-V_kJ_per_mol": 154.5, "log10_of_the_rate_per_second_in_pure_water": {"ωB97M-V": -5.7, "PBE0-D3(BJ)": -5.2, "r²SCAN-D4": -4.6, "LC-ωPBE-D3(BJ)": -5.6, "CCSD(T)": -6.7, "ωB97M-V in C-PCM": -5.5}}], "another_path": {"mechanism": "associative: the centre takes a new group, and the bond breaks afterwards", "points": ["the reactants' complex", {"point": "saddle 3", "what": "Between the two ends of its descents, Si2–O6 forms and H11 moves from O6 to O5.", "unstable_mode_per_cm": "1249i", "that_mode_mostly_changes": ["O6–H11", "O5–H11"], "free_energy_at_25_C_kJ_per_mol": {"ωB97M-V": 140.8, "PBE0-D3(BJ)": 137.2, "r²SCAN-D4": 131.9, "LC-ωPBE-D3(BJ)": 140.2, "CCSD(T)": 149.7, "ωB97M-V in C-PCM": 139.4}, "energy_without_thermal_terms_by_ωB97M-V_kJ_per_mol": 108.9, "centre": "Si2", "centre's_charge": 1.91, "centre's_neighbours": [{"atoms": "Si2–O5", "group": "OH₂, which leaves", "length_ang": 1.796, "bond_order": 0.49, "charge": -0.77, "hydrogen_bonds_accepted": 0}, {"atoms": "Si2–O1", "group": "OH", "length_ang": 1.691, "bond_order": 0.66, "charge": -0.95, "hydrogen_bonds_accepted": 0, "angle_from_the_leaving_atom": 95}, {"atoms": "Si2–O3", "group": "OH", "length_ang": 1.658, "bond_order": 0.73, "charge": -0.92, "hydrogen_bonds_accepted": 0, "angle_from_the_leaving_atom": 116}, {"atoms": "Si2–O4", "group": "OH", "length_ang": 1.656, "bond_order": 0.73, "charge": -0.92, "hydrogen_bonds_accepted": 0, "angle_from_the_leaving_atom": 116}, {"atoms": "Si2–O6", "group": "OH", "length_ang": 1.905, "bond_order": 0.42, "charge": -0.86, "hydrogen_bonds_accepted": 0, "angle_from_the_leaving_atom": 73}], "other_changing_bonds": [{"atoms": "O5–H11", "length_ang": 1.148, "bond_order": 0.47}, {"atoms": "O6–H11", "length_ang": 1.306, "bond_order": 0.33}]}, {"point": "intermediate 2", "what": "an adduct", "molecules": "SiH₆O₅", "free_energy_at_25_C_kJ_per_mol": {"ωB97M-V": 101.6, "PBE0-D3(BJ)": 104.7, "r²SCAN-D4": 100.6, "LC-ωPBE-D3(BJ)": 104.8, "CCSD(T)": 105.7, "ωB97M-V in C-PCM": 107.2}, "energy_without_thermal_terms_by_ωB97M-V_kJ_per_mol": 60.1, "centre": "Si2", "centre's_charge": 1.9, "centre's_neighbours": [{"atoms": "Si2–O5", "group": "OH₂, which leaves", "length_ang": 1.885, "bond_order": 0.39, "charge": -0.67, "hydrogen_bonds_accepted": 0}, {"atoms": "Si2–O1", "group": "OH", "length_ang": 1.719, "bond_order": 0.62, "charge": -0.96, "hydrogen_bonds_accepted": 0, "angle_from_the_leaving_atom": 85}, {"atoms": "Si2–O3", "group": "OH", "length_ang": 1.674, "bond_order": 0.71, "charge": -0.92, "hydrogen_bonds_accepted": 0, "angle_from_the_leaving_atom": 117}, {"atoms": "Si2–O4", "group": "OH", "length_ang": 1.673, "bond_order": 0.71, "charge": -0.93, "hydrogen_bonds_accepted": 0, "angle_from_the_leaving_atom": 116}, {"atoms": "Si2–O6", "group": "OH", "length_ang": 1.719, "bond_order": 0.62, "charge": -0.96, "hydrogen_bonds_accepted": 0, "angle_from_the_leaving_atom": 84}]}, {"point": "saddle 4", "what": "Between the two ends of its descents, Si2–O5 breaks.", "unstable_mode_per_cm": "91i", "that_mode_mostly_changes": ["Si2–O5"], "free_energy_at_25_C_kJ_per_mol": {"ωB97M-V": 108.7, "PBE0-D3(BJ)": 112.2, "r²SCAN-D4": 107.7, "LC-ωPBE-D3(BJ)": 112.9, "CCSD(T)": 113.1, "ωB97M-V in C-PCM": 115.8}, "energy_without_thermal_terms_by_ωB97M-V_kJ_per_mol": 64.2, "centre": "Si2", "centre's_charge": 1.9, "centre's_neighbours": [{"atoms": "Si2–O5", "group": "OH₂, which leaves", "length_ang": 2.003, "bond_order": 0.34, "charge": -0.68, "hydrogen_bonds_accepted": 0}, {"atoms": "Si2–O1", "group": "OH", "length_ang": 1.703, "bond_order": 0.66, "charge": -0.94, "hydrogen_bonds_accepted": 0, "angle_from_the_leaving_atom": 83}, {"atoms": "Si2–O3", "group": "OH", "length_ang": 1.669, "bond_order": 0.71, "charge": -0.93, "hydrogen_bonds_accepted": 0, "angle_from_the_leaving_atom": 108}, {"atoms": "Si2–O4", "group": "OH", "length_ang": 1.674, "bond_order": 0.7, "charge": -0.92, "hydrogen_bonds_accepted": 0, "angle_from_the_leaving_atom": 131}, {"atoms": "Si2–O6", "group": "OH", "length_ang": 1.704, "bond_order": 0.65, "charge": -0.94, "hydrogen_bonds_accepted": 0, "angle_from_the_leaving_atom": 82}]}, "the products' complex"], "barrier_at_25_C_kJ_per_mol": {"ωB97M-V": 140.8, "PBE0-D3(BJ)": 137.2, "r²SCAN-D4": 131.9, "LC-ωPBE-D3(BJ)": 140.2, "CCSD(T)": 149.7, "ωB97M-V in C-PCM": 139.4}}, "other_saddles_or_held_points": {"about": "These are the structures' own B3LYP-D4 energies, with no thermal terms, above the reactants' complex. None is on the paths above.", "list": [{"between": ["the reactants' complex", "the products' complex"], "is_a_saddle": true, "energy_kJ_per_mol": 142.5, "changing_bonds_ang": ["Si–O 1.91", "O–H 1.15", "O–H 1.31"]}]}, "starts_in_the_search": 15121, "series": ["Si–OH, with OH or OSiH₃ on the centre, in which what changes is the number of OSiH₃ groups on the centre", "Si–OH, with OH or F on the centre, in which what changes is the number of F groups on the centre", "Si(OH)₃ bound to a precursor's leftover group, in which what changes is the group that leaves", "Si–OH, with OH or CH₃ on the centre, in which what changes is the number of CH₃ groups on the centre", "Si(OH)₃–OH with each etchant"], "structures_ang": {"the separate cluster": ["O -0.570 -1.533 0.011", "Si 0.000 -0.001 0.001", "O -1.111 1.107 -0.460", "O 1.263 -0.134 -1.029", "O 0.416 0.558 1.480", "H -1.345 -1.737 0.555", "H -1.536 1.007 -1.324", "H 1.793 0.654 -1.218", "H 1.091 0.079 1.984"], "the reactants' complex": ["O 0.655 -1.404 1.227", "Si 0.937 -0.384 -0.025", "O 0.465 -1.309 -1.294", "O 0.150 1.033 0.084", "O 2.504 0.086 -0.123", "O -2.538 0.905 0.117", "H 0.829 -1.085 2.125", "H 0.537 -0.935 -2.185", "H -0.844 1.018 0.102", "H 3.187 -0.600 -0.176", "H -2.936 1.267 -0.690", "H -2.946 1.409 0.839"], "saddle 1": ["O 0.087 -1.408 -0.709", "Si -0.207 -0.065 0.316", "O -1.846 0.100 0.060", "O 0.387 -0.905 1.644", "O -0.077 1.431 1.124", "O 0.705 0.929 -1.092", "H -0.208 -1.333 -1.628", "H -2.243 -0.601 -0.476", "H 0.564 -1.841 1.470", "H 0.488 1.405 1.908", "H 1.079 1.798 -0.864", "H 1.270 0.491 -1.752"], "intermediate 1": ["O -0.611 0.853 1.557", "Si -0.165 0.316 0.036", "O 1.425 0.951 0.187", "O -0.413 1.110 -1.416", "O -1.605 -0.609 -0.133", "O 0.702 -1.357 -0.016", "H -1.504 0.583 1.815", "H 1.800 0.906 1.077", "H 0.311 1.705 -1.661", "H -1.839 -0.837 -1.043", "H 0.237 -2.179 -0.249", "H 1.662 -1.442 -0.154"], "saddle 2": ["O -0.640 0.795 1.522", "Si 0.022 0.320 0.082", "O 1.498 1.128 0.239", "O -0.372 1.012 -1.373", "O -1.389 -0.930 -0.196", "O 0.748 -1.325 0.170", "H -1.511 0.417 1.716", "H 1.976 0.978 1.067", "H 0.237 1.710 -1.658", "H -1.802 -0.885 -1.072", "H -0.306 -1.654 -0.153", "H 1.538 -1.567 -0.342"], "the products' complex": ["O -0.050 1.897 -0.012", "Si 0.643 0.525 -0.581", "O 0.584 -0.723 0.456", "O -0.215 0.291 -1.958", "O -1.826 -1.416 1.427", "O 2.252 0.685 -0.855", "H 0.263 2.255 0.831", "H -0.298 -0.997 0.823", "H 0.013 -0.469 -2.515", "H -1.981 -1.051 2.313", "H -1.934 -2.375 1.535", "H 2.547 1.377 -1.465"], "saddle 3": ["O -1.271 -0.841 1.138", "Si -0.082 0.036 0.315", "O -0.920 1.465 0.247", "O 1.137 -0.281 1.390", "O -0.124 -0.986 -1.160", "O 1.214 0.744 -0.888", "H -2.183 -0.696 0.851", "H -0.476 2.172 -0.244", "H 0.850 -0.747 2.190", "H -0.941 -1.207 -1.641", "H 0.655 -0.236 -1.544", "H 2.141 0.577 -0.654"], "intermediate 2": ["O -1.196 -0.799 0.948", "Si 0.045 0.196 0.297", "O -0.920 1.563 0.338", "O 1.138 -0.291 1.468", "O -0.094 -0.921 -1.215", "O 1.259 1.002 -0.616", "H -2.095 -0.550 0.690", "H -0.501 2.345 -0.052", "H 0.748 -0.862 2.147", "H -0.810 -1.571 -1.322", "H 0.299 -0.683 -2.073", "H 2.126 0.573 -0.610"], "saddle 4": ["O -1.457 0.912 0.039", "Si 0.019 0.150 0.414", "O 1.063 1.422 0.139", "O -0.554 -0.175 1.952", "O -0.305 -0.766 -1.338", "O 1.236 -1.036 0.546", "H -1.507 1.354 -0.821", "H 0.637 2.277 -0.022", "H 0.037 -0.742 2.468", "H 0.090 -1.640 -1.498", "H -1.187 -0.748 -1.749", "H 1.929 -1.008 -0.129"]}, "run_times": ["search by a learned potential (OrbMol-v2) plus a model of solvation (12 atoms): 824 s on 16 vCPUs (AMD EPYC).", "convergence of saddles, with the descents to their ends, by B3LYP-D4 in C-PCM water, in PySCF, 6 runs (12 atoms): 169 to 261 s each on 4 vCPUs (AMD EPYC, Intel Xeon).", "relaxation of the lowest candidates by B3LYP-D4 in C-PCM water, in PySCF, 6 runs (3 to 12 atoms): 17 to 159 s each on 4 vCPUs (AMD EPYC, Intel Xeon).", "vibrations by B3LYP-D4 in C-PCM water, in PySCF, 11 runs (3 to 12 atoms): 7 to 251 s each on 4 vCPUs (AMD EPYC).", "def2-TZVPD single points in PySCF, in four functionals in SMD water, and in ωB97M-V also in C-PCM and a vacuum, 11 runs (3 to 12 atoms): 18 to 232 s each on 4 vCPUs (AMD EPYC, Intel Xeon).", "search by a learned potential (OrbMol-v2) plus a model of solvation, 2 runs (3 to 9 atoms): 10 to 208 s each on 4 vCPUs (AMD EPYC)."]}